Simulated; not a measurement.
{"material": "Fm-3m Rb₂S(111) on Fm-3m Li₂O(111)", "family": "junctions of semiconductors and insulators", "design": {"substrate": "Li2O", "film": "Rb2S", "fit": 1}, "method": "One abrupt interface between two stoichiometric slabs in vacuum, at 0 K, with the film strained to the substrate. Indices are on the axes of each space group's standard setting. Each crystal was relaxed beforehand in r²SCAN+rVV10 in VASP. The learned potential PET-MAD ranked its faces and endings, and with D3 chose the arrangement, and but for magnetic metals and some other magnets set the film's thinning and inner displacements and each slab's far face, which DFT holds as they are. r²SCAN+rVV10 in our DFT code (PAW, 480 eV, dipole correction) relaxed up to 6 Å on each side of the interface, and the same atoms of each slab alone, for up to three pairs of endings. The values are those of the pair with the highest work of separation less the cost of its two cuts, which is the potential's less what the bare slabs gain in DFT. Band edges are those of the unstrained bulk crystals in HSE06, plus any spin–orbit shift from r²SCAN in VASP, lined up by the atoms' potentials in each slab's middle, and followed to the interface along any field there.", "check_against_measurements": {"summary": "The valence offsets were compared with published measurements on 103 pairs, whatever face was measured, and the conduction offsets on 40, many of them derived from measured gaps. They were 0.91 and 0.93 eV off (root mean square). Half of the valence offsets were within 0.38 eV, but 19 missed by over 1 eV, and the worst by 3.9 eV. Sorted afterwards, those with a face that is said to be made neutral by a partly filled plane, or with a warning of a field, did no better than predicting no change, and those with a gap of over 6 eV were about 1.2 eV off. The work and the dipole are unchecked. About a fifth of the library was added after this comparison: most of its magnets, ordered alloys and semimetals, every crystal of over 24 atoms, and those with Pr, Nd or a noble gas.", "properties": {"valence offset": {"bar": "missed, with a mean error in a change of 0.92 eV, against a bar of 0.35 and 1.76 for predicting no change", "least_change_taken_as_resolved": "0.95 eV"}, "conduction offset": {"bar": "missed, with a mean error in a change of 0.70 eV, against a bar of 0.35 and 1.42 for predicting no change", "least_change_taken_as_resolved": "0.95 eV"}}}, "known_limit": "Our DFT code often warns that a k-mesh, which is shifted off Γ, lacks the crystal's symmetry. For 107 bulk crystals with that warning, the HSE06 gaps were within 0.1 eV of VASP's. Its effect on the slabs is untested.", "warnings": ["Nothing tests how far the two crystals would react in time, or whether this interface could be grown. Other faces, endings or oxygen contents can give very different values."], "substrate": {"formula": "Li2O", "space_group": "Fm-3m", "lattice_lengths_A": [4.565, 4.565, 4.565], "face": "(111)", "cells_in_the_ending": 1, "outer_planes_before_relaxing": "Li, O at 0.7 Å, Li at 1.3 Å, Li at 2.6 Å", "on_the_relaxed_bare_face": "each element's outermost atom lies at a depth of 0.0 Å for Li and 0.6 Å for O", "hse06_gap_eV": 6.67, "r2scan_rvv10_gap_without_spin_orbit_coupling_eV": 5.72, "spin_orbit_coupling_included": false, "bare_ionisation_energy_eV": 4.97, "bare_electron_affinity_eV": -1.69}, "film": {"formula": "Rb2S", "space_group": "Fm-3m", "lattice_lengths_A": [7.717, 7.717, 7.717], "face": "(111)", "cells_in_the_ending": 1, "outer_planes_before_relaxing": "Rb, S at 1.1 Å, Rb at 2.2 Å", "on_the_relaxed_bare_face": "each element's outermost atom lies at a depth of 0.0 Å for Rb and 1.1 Å for S", "note": "The lattice lengths are the unstrained crystal's, and the bare levels the strained film's.", "hse06_gap_eV": 2.96, "r2scan_rvv10_gap_without_spin_orbit_coupling_eV": 2.27, "spin_orbit_coupling_included": true, "bare_ionisation_energy_eV": 3.58, "bare_electron_affinity_eV": 0.62}, "fit": "1 cell of Rb₂S(111) on 3 of Li₂O(111), with [1-10] along [1-21], in 27.1 Å² and 78 atoms; the film is strained by +2.5% and +2.5% in the plane and −2.1% along its normal", "values": {"valence_offset_eV": 0.6, "conduction_offset_eV": -3.11, "work_of_separation_J_per_m2": 0.29, "shortest_distance_across_A": 2.56, "interface_dipole_eV": -0.79, "alignment": "straddling (type I), with the lower conduction edge in Rb₂S and the higher valence edge in Rb₂S"}, "standard_errors": {}, "definitions": {"valence_offset_eV": "The film's valence edge less the substrate's.", "conduction_offset_eV": "The film's conduction edge less the substrate's.", "work_of_separation_J_per_m2": "The energy to part the interface into two relaxed slabs, with the film still strained.", "shortest_distance_across_A": "The shortest distance between an atom of the substrate and one of the film.", "interface_dipole_eV": "How far joining raises the film's levels against the substrate's, from where a common vacuum level puts them."}, "search": ["the learned potential PET-MAD, with D3's dispersion, relaxed 32 placings, and has a work of separation of 0.44 J/m² for this one", "Li₂O ends, before relaxing and in one cell of its face, in Li, O at 0.7 Å, Li at 1.3 Å, Li at 2.6 Å", "Rb₂S ends, before relaxing and in one cell of its face, in Rb, S at 1.1 Å, Rb at 2.2 Å"], "other_endings": [], "bonding": "shortest distance across 2.56 Å (Rb–Li, the film's atom first); contacts within 1.17 times their covalent radii and 0.7 Å of both atoms' shortest: Rb–Li 7.4 per nm² at 2.56–4.02 Å, S–Li 3.7 per nm² at 2.63 Å", "structure": {"cell_A": [[0.0, 5.591, 0.0], [-4.842, -2.795, 0.0], [0.0, 0.0, 51.84]], "symbols": "Li O Li Li O Li Li O Li Li O Li Li O Li Li O Li Li O Li Li O Li Li O Li Li O Li Li O Li Li O Li Li O Li Li O Li Li O Li Li O Li Li O Li Li O Li Li O Li Li O Li Li O Li Rb S Rb Rb S Rb Rb S Rb Rb S Rb Rb S Rb", "substrate_atoms": 63, "positions_from_the_learned_potential_A": [[-3.23, 1.86, 6.69], [-4.84, 2.79, 7.31], [-1.61, 0.93, 7.97], [-4.84, 2.79, 9.28], [-1.61, 0.93, 9.94], [-3.23, 1.86, 10.59], [-1.61, 0.93, 11.89], [-3.23, 1.86, 12.55], [0.0, 5.59, 13.21], [-3.23, 1.86, 14.53], [0.0, 0.0, 15.19], [-1.61, 0.93, 15.85], [0.0, 0.0, 17.16], [-1.61, 0.93, 17.82], [-3.23, 1.86, 18.48], [-1.61, 0.93, 19.77], [-3.23, 1.86, 20.44], [-0.01, 0.04, 21.08], [-3.36, 1.85, 22.41], [-3.2, -0.01, 23.05], [-1.62, 0.94, 23.28], [-4.84, -0.93, 6.69], [-1.61, 2.79, 7.31], [-3.22, 3.73, 7.97], [-1.61, 2.79, 9.28], [-3.22, 3.73, 9.94], [-4.84, -0.93, 10.59], [-3.23, 3.73, 11.89], [-0.0, 1.86, 12.55], [-1.61, 2.8, 13.21], [-0.0, 1.86, 14.53], [-1.61, 2.8, 15.19], [-3.23, 3.73, 15.85], [-1.61, 2.8, 17.16], [-3.23, -1.86, 17.82], [-0.0, 1.86, 18.48], [-3.23, -1.86, 19.78], [-4.84, -0.92, 20.44], [-1.64, 2.77, 21.09], [-4.79, -0.82, 22.4], [-0.01, 0.03, 23.05], [-3.23, -1.87, 23.65], [-1.61, 4.66, 6.69], [-3.23, -0.0, 7.31], [-4.84, 0.93, 7.97], [-3.23, -0.0, 9.28], [-4.84, 0.93, 9.94], [-1.61, 4.66, 10.59], [-0.0, 3.73, 11.89], [-1.61, 4.66, 12.55], [-3.23, -0.0, 13.21], [-1.61, 4.66, 14.53], [-3.23, -0.0, 15.19], [-0.0, 3.73, 15.85], [-3.23, -0.0, 17.16], [-0.0, 3.73, 17.82], [-1.61, 4.66, 18.48], [-4.84, 0.93, 19.79], [-1.61, 4.66, 20.44], [-3.19, -0.01, 21.09], [-1.54, 4.56, 22.41], [-1.64, 2.78, 23.05], [-0.01, 3.7, 24.03], [-1.64, 0.84, 45.15], [-3.25, 3.65, 44.08], [-0.01, 3.65, 42.99], [-3.25, 3.64, 40.74], [-0.02, 3.64, 39.69], [-1.63, 0.85, 38.63], [-0.02, 3.64, 36.39], [-1.63, 0.85, 35.33], [-3.24, 3.64, 34.28], [-1.63, 0.84, 32.03], [-3.25, 3.64, 30.97], [-0.02, 3.64, 29.94], [-3.23, 3.66, 27.68], [-0.01, 3.67, 26.66], [-1.63, 0.86, 25.84]], "relaxed_positions_A": [[-3.23, 1.86, 6.69], [-4.84, 2.79, 7.31], [-1.61, 0.93, 7.97], [-4.84, 2.79, 9.28], [-1.61, 0.93, 9.94], [-3.23, 1.86, 10.59], [-1.61, 0.93, 11.89], [-3.23, 1.86, 12.55], [0.0, 5.59, 13.21], [-3.23, 1.86, 14.53], [0.0, 0.0, 15.19], [-1.61, 0.93, 15.85], [0.0, 0.0, 17.16], [-1.61, 0.93, 17.82], [-3.23, 1.86, 18.48], [-1.61, 0.93, 19.78], [-3.24, 1.86, 20.45], [-0.01, 0.04, 21.1], [-3.36, 1.85, 22.43], [-3.2, -0.01, 23.08], [-1.61, 0.94, 23.3], [-4.84, -0.93, 6.69], [-1.61, 2.79, 7.31], [-3.22, 3.73, 7.97], [-1.61, 2.79, 9.28], [-3.22, 3.73, 9.94], [-4.84, -0.93, 10.59], [-3.23, 3.73, 11.89], [0.0, 1.86, 12.55], [-1.61, 2.8, 13.21], [0.0, 1.86, 14.53], [-1.61, 2.8, 15.19], [-3.23, 3.73, 15.85], [-1.61, 2.8, 17.16], [-3.23, -1.86, 17.82], [0.0, 1.86, 18.48], [-3.23, -1.86, 19.79], [-4.84, -0.92, 20.45], [-1.64, 2.77, 21.1], [-4.79, -0.82, 22.43], [-0.01, 0.03, 23.08], [-3.23, -1.87, 23.68], [-1.61, 4.66, 6.69], [-3.23, -0.0, 7.31], [-4.84, 0.93, 7.97], [-3.23, -0.0, 9.28], [-4.84, 0.93, 9.94], [-1.61, 4.66, 10.59], [0.0, 3.73, 11.89], [-1.61, 4.66, 12.55], [-3.23, 0.0, 13.21], [-1.61, 4.66, 14.53], [-3.23, 0.0, 15.19], [0.0, 3.73, 15.85], [-3.23, 0.0, 17.16], [0.0, 3.73, 17.82], [-1.61, 4.66, 18.48], [-4.84, 0.93, 19.8], [-1.61, 4.65, 20.45], [-3.19, -0.01, 21.1], [-1.54, 4.56, 22.43], [-1.64, 2.77, 23.07], [-0.0, 3.7, 24.08], [-1.63, 0.85, 45.18], [-3.25, 3.66, 44.11], [-0.01, 3.65, 43.02], [-3.24, 3.65, 40.77], [-0.02, 3.65, 39.72], [-1.63, 0.85, 38.66], [-0.02, 3.65, 36.42], [-1.63, 0.85, 35.36], [-3.24, 3.65, 34.3], [-1.63, 0.85, 32.06], [-3.24, 3.65, 31.0], [-0.02, 3.65, 29.98], [-3.24, 3.66, 27.7], [-0.01, 3.66, 26.7], [-1.63, 0.86, 25.86]], "largest_force_eV_per_A": 0.019}, "run_times": ["structure search with the learned potential PET-MAD and D3 (78 atoms): 168 s on 16 vCPUs (AMD EPYC).", "r²SCAN+rVV10 potentials and edges of a bulk crystal in our DFT code, 2 runs (3 atoms): 4 s each on 16 vCPUs (AMD EPYC).", "HSE06 band edges of a bulk crystal in our DFT code, 2 runs (3 atoms): 4 to 5 s each on 16 vCPUs (AMD EPYC).", "r²SCAN+rVV10 relaxation of a slab in our DFT code, 3 runs (15 to 78 atoms): 15 to 204 s each on 16 vCPUs (AMD EPYC, Intel Xeon).", "r²SCAN+rVV10 single point of a slab in our DFT code, 3 runs (15 to 78 atoms): 17 to 191 s each on 16 vCPUs (AMD EPYC, Intel Xeon)."]}